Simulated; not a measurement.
{"formula": "Ra2ScNbO6", "space_group": "Fm-3m", "property": "orbital make-up of the electronic states", "method": {"name": "r²SCAN, with Löwdin's projections of the states", "program": "our DFT code", "known_error": "In our tests on 61 crystals, our DFT code and VASP agreed within 0.05 eV on a centre and 1 point on a share nine times in ten, but another choice of orbitals often changes a share by 10 to 60% of itself, and typically moves a centre by 0.1 eV, or by 0.3 for an early metal's d and 0.7 for a metal's p."}, "notes": ["Our DFT code projects the states on free atoms' orbitals, made orthogonal by Löwdin's method, and our own script averages over energy, so counts and shares are approximate.", "A shell's centre is the mean energy of the middle 80% of its filled states, over all its element's atoms, and its marks are the means around their 10% and 90% points. Its count includes its share of the bonds, so a formally empty shell has one too.", "What a shell has below the lowest energy that is counted, as in the 2s bands of N, O and F, is left out, so its count can be short.", "Energies are from the valence-band top, and states are counted down to −12 eV. A shell may have gaps between its marks, so its centre is a mean and needn't be a level. Weight in a distant band can pull a mark far out, and the centre too.", "The shares of the highest filled and the lowest empty state are means over any states that are degenerate with them. Those within 0.3 eV can differ, since a flatter band nearby can outweigh that state.", "The rest of the states lies in shells that aren't named, such as most elements' outer s, or in no orbital, as between the atoms. Most metals' empty p shells aren't projected on, so their neighbours' counts and shares take in part of that weight.", "The empty d shell of Ra is projected on for the shares, and not for the counts.", "The d shells of Ra and Sc are wide enough to take in part of the neighbours' states, so their weight in the filled states can be too high.", "The values leave out spin–orbit coupling.", "The remaining notes are on the crystal's structure and ground state.", "Nearly all the compounds of Ra from which the hull is built are copies of like elements' compounds, so a missing competing phase is likelier than usual.", "In a wide-gap oxide of Ti, V, Nb, Ta, Mo or W, the gap in r²SCAN is typically 0 to 15% below the measured edge of absorption, by our tests."], "values": {"filled_shells": {"Sc 3d": {"electrons_per_atom": 1.2, "centre_eV": -2.27, "lower_mark_eV": -4.9, "upper_mark_eV": -0.9}, "Nb 4d": {"electrons_per_atom": 2.6, "centre_eV": -3.1, "lower_mark_eV": -4.9, "upper_mark_eV": -2.2}, "O 2p": {"electrons_per_atom": 5.1, "centre_eV": -1.67, "lower_mark_eV": -3.6, "upper_mark_eV": -0.4}}, "shares_within_0.3_eV_of_the_valence_band_top_percent": {"O 2p": 96, "Ra 6d": 1, "the rest": 3}, "shares_within_0.3_eV_of_the_conduction_band_bottom_percent": {"Nb 4d": 55, "Sc 3d": 29, "O 2p": 9, "Ra 6d": 5, "the rest": 2}, "shares_of_the_highest_filled_state_percent": {"O 2p": 99, "the rest": 1}, "shares_of_the_lowest_empty_state_percent": {"Nb 4d": 57, "Sc 3d": 32, "O 2p": 5, "Ra 6d": 5, "the rest": 2}}, "structure": {"cell": {"a": 8.335}, "sites": [["Ra", "8c", 0.25, 0.25, 0.25], ["Sc", "4a", 0, 0, 0], ["Nb", "4b", 0.5, 0.5, 0.5], ["O", "24e", 0.2582, 0, 0]], "relaxed_in": "r²SCAN", "starting_structure": "a guess, made by putting other elements into another crystal's structure, with its cell estimated from like compounds, by learned potentials and a fit to DFT's volumes"}, "ground_state": {"method": "r²SCAN", "program": "our DFT code", "energy_above_hull_meV_per_atom": 0, "magnetic_order": "none"}, "run_times": {"this_property": ["Our DFT code, r²SCAN single point with density of states, 2 runs (10 atoms, 5×5×5 k-mesh, 12×12×12 k-mesh for the density of states): 13 s each on 16 vCPUs (Intel Xeon).", "Of these, the runs added for the analysis of the shells (methods run: r²SCAN) used 3.5 vCPU-minutes.", "Of these, the runs added for the analysis of the band edges (methods run: r²SCAN) used 3.5 vCPU-minutes.", "A calculation may also rest on runs that weren't added for it."]}}